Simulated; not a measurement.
{"series": "Thermal ALD on Rh(211) from Rh(cod)Cp", "what_changes": "the co-reactant", "about": "These values are gathered from the members' own records, and the series may have further members that aren't given here. A pair of members is compared in the methods that have both. The methods disagree on it if two put it in opposite orders, each by more than any stated margin, and it's otherwise too close to tell if one is within that margin. Signs are counted likewise. A percentage is null where the mean size is within the margin. Agreement between methods doesn't show that they're right.", "quantities": [{"quantity": "the lowest temperature at which the film grows, limited or not, in K", "methods_and_checks": ["Our own mean-field simulations of thermal ALD on one face of the film, every 25 °C from 50 to 650 °C, with rate constants from plane-wave DFT: rev-vdW-DF2's structures and vibrations, and each functional's single points. Doses are 10 Pa of the precursor for 2 s and 100 Pa of each co-reactant for 10 s. optB88-vdW is close kin to rev-vdW-DF2, and RPBE has no dispersion, which can give a molecule a false barrier to landing. The model has only the film's own surface and buries free carbon only where a quantity says so, so it can miss the decomposition that ends a real window. It assumes that by-products never return, so that an uphill cycle can run, that a dose of Si or B limits itself, and that just one layer of a compound film can react in a cycle, and mixes freely. It also assumes that H and a co-reactant's own species don't crowd the precursor's, though in DFT's layers they do. Many windows rest on that, so a note gives rev-vdW-DF2's value with shared crowding where it differs. Each cycle has its own list of steps, whose choice can change a carbon-bearing precursor's growth hundreds of times, and decide whether there is any. A full layer can jam, since a step's products need their whole size in it, which can give a false lack of growth. Growth can be very sensitive to those sizes: making one residue 7% smaller cut one cycle's a hundredfold, and giving fragments that differ only in H their own sizes, in place of one, moved some onsets by over 200 K, in several functionals alike. Growth counts as the film's where it's near its composition, the precursor doesn't go on depositing with its residues, and no one foreign solid stays favoured, with over one atom a nm² of its foreign elements on the face, through all the doses (in unlimited growth, the precursor's) of the last cycle, or of most of the last ones where they swing. One usually is after some dose, so a real film may be impure. Growth doesn't count as self-limited where a longer dose of the precursor, or of a co-reactant with Al or Zn, was found to raise the deposit steeply, to several layers. All four functionals put every checked deposition from a halide, a carbonyl or RuO4 too far uphill, by about half of its enthalpy's mean size, so a lack of growth, or etching, may be false even where they agree. This model missed our pass mark against published processes (70% of each outcome right, and temperatures within 50 K, better than guessing their median and 75% in order). So did an earlier version, whose cases guided its changes. It ran at its own doses, on flat faces, and is fitted to no case, but wasn't built blind to any. Growth counted, self-limited or not, at any temperature that the paper tried, unless one foreign solid stayed favoured. The figures are rev-vdW-DF2's. Its new cases are too few for a pass. Of 6 processes that grew the metal, it grew it in 3, but all of those are just old cases with one more dose. In 6 that grew an oxide or a nitride, it grew no metal, but nothing else either. For 7 precursors, its temperatures of decomposition were a mean 219 K from the published ones (42% of the absolute temperature; +162 K with its sign), or 120 K (23%; +40 K) if their carbon can become graphite, against 85 K for guessing their median. Many of the published ones are only upper bounds, and one is disputed. On the old cases, which are no test of the changes, it grew the metal in 19 of the 24 that did (RPBE in 4, and rev-vdW-DF2 in 2 if every adsorbate crowds every other), and wrongly in 3 of the 11 that didn't. It was off by 78 K (16%; +58 K) in 18 lowest reported temperatures of growth, against 47 K for guessing, and by 267 K (50%; +255 K) in 8 of decomposition, or 126 K (24%; +37 K) with graphite, against 86 K. Temperatures outside 50 to 650 °C count as those ends, and without graphite 9 of the 15 precursors didn't decompose below 650 °C. Most of the processes that grew the metal burn the ligands of Ru, Rh or Ir, and none confirms the model's growth from a chloride, or of a silicide or an aluminide. The model also missed our pass mark on published processes for Co, Cu, Ni, Pt, W and four nitrides, with no silicide or aluminide among them. They were listed beforehand, but the model was then changed after runs on closely related cycles, and a few weren't calculated. In rev-vdW-DF2 it grew the metal in 13 of 15 that did (7 if every adsorbate crowds every other, and 4 in RPBE), though two of those were only a Cu precursor's own decomposition. The count stayed at 13 until more of nitrogen's steps were added, which made it 14, but that came after these results had been seen, so the gain is no test. It grew the metal in just 2 of 12 more that had been set aside as poorer tests. It grew a conducting nitride in 2 of 10 that did, and only from 450 °C. Of 28 that gave an oxide, another nitride or nothing, it wrongly grew the conductor in 11 (4 with that crowding), and nothing in 14. With O₂ or O₃ as the only co-reactant, all 12 processes of Co, Cu, Ni and W really gave oxides, but it gave the metal in 7. It was off by a mean 122 K (23% of the absolute temperature; +89 K with its sign) in 11 lowest reported temperatures of growth, most of all on the nitrides, against 79 K for guessing their median. In 11 temperatures of decomposition, many only bounds and none on Cu or Ni, it was off by 264 K (51%; +264 K), or 135 K (26%; +84 K) with graphite, against 66 K. Those figures count as 650 °C the 2 that didn't grow below that, and the 7 that didn't decompose (1 with graphite)."], "members": [{"member": "CH3OH", "note": "None up to 923 K in rev-vdW-DF2, r²SCAN+rVV10, optB88-vdW and RPBE. In the model all sites are alike, and each fragment and top has the best place that was found, so on this face every site can act as the step's edge, and the terraces have no paths of their own. As the precursor lands, a ligand already lets go of much of its hold on the metal, so its binding includes that, and its first barriers aren't those of the whole molecule. Whether a search finds such a form is partly chance, and can make similar precursors' binding differ by over 2 eV. The precursor's carbon has no sink in the model's main runs, so any that stays shuts the face, and limits the growth by assumption. A lack of deposition by the precursor alone, or a window's upper end, is therefore no sign that it's stable. In the other limit, if its carbon can also become graphite with no barrier, which may be too easy, the precursor alone first goes on depositing at 300 °C in rev-vdW-DF2. Only bare C atoms and chains become graphite, so any other fragments can jam the face, and delay that by over 100 K."}, {"member": "H2", "note": "None up to 923 K in RPBE. With shared crowding, none. The cycles already deposit from 573 K in rev-vdW-DF2 (solid C), and only the favouring of that solid keeps this from counting. How much of it would form wasn't calculated. At 375 °C rev-vdW-DF2 favours solid C after Rh(cod)Cp, by 1.00 eV an atom. The model keeps such atoms on top, for another dose to remove, so a real film may be less pure, or that solid. In the model all sites are alike, and each fragment and top has the best place that was found, so on this face every site can act as the step's edge, and the terraces have no paths of their own. As the precursor lands, a ligand already lets go of much of its hold on the metal, so its binding includes that, and its first barriers aren't those of the whole molecule. Whether a search finds such a form is partly chance, and can make similar precursors' binding differ by over 2 eV. The precursor's carbon has no sink in the model's main runs, so any that stays shuts the face, and limits the growth by assumption. A lack of deposition by the precursor alone, or a window's upper end, is therefore no sign that it's stable. In the other limit, if its carbon can also become graphite with no barrier, which may be too easy, the precursor alone first goes on depositing at 300 °C in rev-vdW-DF2. Only bare C atoms and chains become graphite, so any other fragments can jam the face, and delay that by over 100 K. At 325 °C in rev-vdW-DF2; 300 °C in optB88-vdW the cycles don't settle, but swing, and their mean is given. Such swings need the model's uniform layer, and may not be real.", "rev-vdW-DF2": 623.0, "r²SCAN+rVV10": 598.0, "optB88-vdW": 573.0}, {"member": "H2O", "note": "None up to 923 K in RPBE. With shared crowding, 848 K. At 325 °C rev-vdW-DF2 favours solid C after Rh(cod)Cp, by 0.77 eV an atom. The model keeps such atoms on top, for another dose to remove, so a real film may be less pure, or that solid. In the model all sites are alike, and each fragment and top has the best place that was found, so on this face every site can act as the step's edge, and the terraces have no paths of their own. As the precursor lands, a ligand already lets go of much of its hold on the metal, so its binding includes that, and its first barriers aren't those of the whole molecule. Whether a search finds such a form is partly chance, and can make similar precursors' binding differ by over 2 eV. The precursor's carbon has no sink in the model's main runs, so any that stays shuts the face, and limits the growth by assumption. A lack of deposition by the precursor alone, or a window's upper end, is therefore no sign that it's stable. In the other limit, if its carbon can also become graphite with no barrier, which may be too easy, the precursor alone first goes on depositing at 300 °C in rev-vdW-DF2. Only bare C atoms and chains become graphite, so any other fragments can jam the face, and delay that by over 100 K.", "rev-vdW-DF2": 498.0, "r²SCAN+rVV10": 523.0, "optB88-vdW": 498.0}, {"member": "HCOOH", "note": "None up to 923 K in RPBE. With shared crowding, 748 K. The cycles already deposit from 573 K in rev-vdW-DF2 (solid C), 598 K in r²SCAN+rVV10 (solid C) and 573 K in optB88-vdW (solid C), and only the favouring of that solid keeps this from counting. How much of it would form wasn't calculated. At 400 °C rev-vdW-DF2 favours solid C after Rh(cod)Cp, by 1.00 eV an atom. The model keeps such atoms on top, for another dose to remove, so a real film may be less pure, or that solid. In the model all sites are alike, and each fragment and top has the best place that was found, so on this face every site can act as the step's edge, and the terraces have no paths of their own. As the precursor lands, a ligand already lets go of much of its hold on the metal, so its binding includes that, and its first barriers aren't those of the whole molecule. Whether a search finds such a form is partly chance, and can make similar precursors' binding differ by over 2 eV. The precursor's carbon has no sink in the model's main runs, so any that stays shuts the face, and limits the growth by assumption. A lack of deposition by the precursor alone, or a window's upper end, is therefore no sign that it's stable. In the other limit, if its carbon can also become graphite with no barrier, which may be too easy, the precursor alone first goes on depositing at 300 °C in rev-vdW-DF2. Only bare C atoms and chains become graphite, so any other fragments can jam the face, and delay that by over 100 K. At 350 to 375 °C in rev-vdW-DF2; 350 to 375 °C in optB88-vdW the cycles don't settle, but swing, and their mean is given. Such swings need the model's uniform layer, and may not be real.", "rev-vdW-DF2": 673.0, "r²SCAN+rVV10": 673.0, "optB88-vdW": 673.0}, {"member": "N2H4", "note": "None up to 923 K in RPBE. With shared crowding, 698 K. The cycles already deposit from 573 K in rev-vdW-DF2 (solid C), 598 K in r²SCAN+rVV10 (solid C) and 573 K in optB88-vdW (solid C), and only the favouring of that solid keeps this from counting. How much of it would form wasn't calculated. At 375 °C rev-vdW-DF2 favours solid C after Rh(cod)Cp, by 1.07 eV an atom. The model keeps such atoms on top, for another dose to remove, so a real film may be less pure, or that solid. In the model all sites are alike, and each fragment and top has the best place that was found, so on this face every site can act as the step's edge, and the terraces have no paths of their own. As the precursor lands, a ligand already lets go of much of its hold on the metal, so its binding includes that, and its first barriers aren't those of the whole molecule. Whether a search finds such a form is partly chance, and can make similar precursors' binding differ by over 2 eV. The precursor's carbon has no sink in the model's main runs, so any that stays shuts the face, and limits the growth by assumption. A lack of deposition by the precursor alone, or a window's upper end, is therefore no sign that it's stable. In the other limit, if its carbon can also become graphite with no barrier, which may be too easy, the precursor alone first goes on depositing at 300 °C in rev-vdW-DF2. Only bare C atoms and chains become graphite, so any other fragments can jam the face, and delay that by over 100 K. At 275 °C in rev-vdW-DF2; 275 to 300 °C in optB88-vdW the cycles don't settle, but swing, and their mean is given. Such swings need the model's uniform layer, and may not be real.", "rev-vdW-DF2": 623.0, "r²SCAN+rVV10": 648.0, "optB88-vdW": 623.0}, {"member": "NH3", "note": "None up to 923 K in RPBE. With shared crowding, 923 K. The cycles already deposit from 623 K in rev-vdW-DF2 (solid C) and 623 K in optB88-vdW (solid C), and only the favouring of that solid keeps this from counting. How much of it would form wasn't calculated. At 400 °C rev-vdW-DF2 favours solid C after Rh(cod)Cp, by 1.06 eV an atom. The model keeps such atoms on top, for another dose to remove, so a real film may be less pure, or that solid. In the model all sites are alike, and each fragment and top has the best place that was found, so on this face every site can act as the step's edge, and the terraces have no paths of their own. As the precursor lands, a ligand already lets go of much of its hold on the metal, so its binding includes that, and its first barriers aren't those of the whole molecule. Whether a search finds such a form is partly chance, and can make similar precursors' binding differ by over 2 eV. The precursor's carbon has no sink in the model's main runs, so any that stays shuts the face, and limits the growth by assumption. A lack of deposition by the precursor alone, or a window's upper end, is therefore no sign that it's stable. In the other limit, if its carbon can also become graphite with no barrier, which may be too easy, the precursor alone first goes on depositing at 300 °C in rev-vdW-DF2. Only bare C atoms and chains become graphite, so any other fragments can jam the face, and delay that by over 100 K. At 325 to 350 °C in rev-vdW-DF2; 350 to 400 °C in r²SCAN+rVV10; 325 to 375 °C in optB88-vdW the cycles don't settle, but swing, and their mean is given. Such swings need the model's uniform layer, and may not be real.", "rev-vdW-DF2": 648.0, "r²SCAN+rVV10": 673.0, "optB88-vdW": 648.0}, {"member": "O2", "note": "None up to 923 K in RPBE. With shared crowding, 673 K. The cycles already deposit from 473 K in rev-vdW-DF2 (solid RhO2), and only the favouring of that solid keeps this from counting. How much of it would form wasn't calculated. At 325 °C rev-vdW-DF2 favours solid C after Rh(cod)Cp, by 0.89 eV an atom; and RhO2 after O2, by 0.41 eV an atom. The model keeps such atoms on top, for another dose to remove, so a real film may be less pure, or that solid. Its outcome depends on steps whose tops weren't found. In the model all sites are alike, and each fragment and top has the best place that was found, so on this face every site can act as the step's edge, and the terraces have no paths of their own. As the precursor lands, a ligand already lets go of much of its hold on the metal, so its binding includes that, and its first barriers aren't those of the whole molecule. Whether a search finds such a form is partly chance, and can make similar precursors' binding differ by over 2 eV. The precursor's carbon has no sink in the model's main runs, so any that stays shuts the face, and limits the growth by assumption. A lack of deposition by the precursor alone, or a window's upper end, is therefore no sign that it's stable. In the other limit, if its carbon can also become graphite with no barrier, which may be too easy, the precursor alone first goes on depositing at 300 °C in rev-vdW-DF2. Only bare C atoms and chains become graphite, so any other fragments can jam the face, and delay that by over 100 K. RhO2 leaves as fast as its vapour pressure in the model allows at 350 to 425 °C in RPBE. That rate is an upper bound, and the pressure can be several powers of ten off, so any etching, onset or end of growth there is unsure. At 200 °C in optB88-vdW; 200 °C in RPBE the cycles don't settle, but swing, and their mean is given. Such swings need the model's uniform layer, and may not be real. Up to 400 °C the film is etched as RhO2 in only some functionals (375 to 400 °C in RPBE), so that may be their error. At 375 °C that gas's vapour pressure is about 1e-17 Pa in rev-vdW-DF2, 1e-23 Pa in r²SCAN+rVV10, 1e-18 Pa in optB88-vdW and 1e-5 Pa in RPBE. In rev-vdW-DF2 at 50 to 75 and 325 to 650 °C the cycles leave over 1.5 units of adsorbed oxide on each nm². It's crowded by its footprint, a rough rule on which the growth can depend strongly. Near or below the simulated amounts of O*, DFT's layers rebuild the face or react, so their saturation is unsure, and a real face may go on reacting.", "rev-vdW-DF2": 498.0, "r²SCAN+rVV10": 473.0, "optB88-vdW": 473.0}, {"member": "O2 and then H2", "note": "None up to 923 K in RPBE. With shared crowding, 473 K. At 300 °C rev-vdW-DF2 favours solid C after Rh(cod)Cp, by 0.91 eV an atom; and RhO2 after O2, by 0.44 eV an atom. The model keeps such atoms on top, for another dose to remove, so a real film may be less pure, or that solid. In the model all sites are alike, and each fragment and top has the best place that was found, so on this face every site can act as the step's edge, and the terraces have no paths of their own. As the precursor lands, a ligand already lets go of much of its hold on the metal, so its binding includes that, and its first barriers aren't those of the whole molecule. Whether a search finds such a form is partly chance, and can make similar precursors' binding differ by over 2 eV. The precursor's carbon has no sink in the model's main runs, so any that stays shuts the face, and limits the growth by assumption. A lack of deposition by the precursor alone, or a window's upper end, is therefore no sign that it's stable. In the other limit, if its carbon can also become graphite with no barrier, which may be too easy, the precursor alone first goes on depositing at 300 °C in rev-vdW-DF2. Only bare C atoms and chains become graphite, so any other fragments can jam the face, and delay that by over 100 K. RhO2 leaves as fast as its vapour pressure in the model allows at 350 to 425 °C in RPBE. That rate is an upper bound, and the pressure can be several powers of ten off, so any etching, onset or end of growth there is unsure. At 200 °C in r²SCAN+rVV10; 50 °C in RPBE the cycles don't settle, but swing, and their mean is given. Such swings need the model's uniform layer, and may not be real. Up to 400 °C the film is etched as RhO2 in only some functionals (375 to 400 °C in RPBE), so that may be their error. At 375 °C that gas's vapour pressure is about 1e-17 Pa in rev-vdW-DF2, 1e-23 Pa in r²SCAN+rVV10, 1e-18 Pa in optB88-vdW and 1e-5 Pa in RPBE. Near or below the simulated amounts of O*, DFT's layers rebuild the face or react, so their saturation is unsure, and a real face may go on reacting.", "rev-vdW-DF2": 448.0, "r²SCAN+rVV10": 448.0, "optB88-vdW": 473.0}, {"member": "O3", "note": "None up to 923 K in RPBE. With shared crowding, 673 K. At 300 °C rev-vdW-DF2 favours solid C after Rh(cod)Cp, by 0.77 eV an atom; and RhO2 after O3, by 0.99 eV an atom. The model keeps such atoms on top, for another dose to remove, so a real film may be less pure, or that solid. In the model all sites are alike, and each fragment and top has the best place that was found, so on this face every site can act as the step's edge, and the terraces have no paths of their own. As the precursor lands, a ligand already lets go of much of its hold on the metal, so its binding includes that, and its first barriers aren't those of the whole molecule. Whether a search finds such a form is partly chance, and can make similar precursors' binding differ by over 2 eV. The precursor's carbon has no sink in the model's main runs, so any that stays shuts the face, and limits the growth by assumption. A lack of deposition by the precursor alone, or a window's upper end, is therefore no sign that it's stable. In the other limit, if its carbon can also become graphite with no barrier, which may be too easy, the precursor alone first goes on depositing at 300 °C in rev-vdW-DF2. Only bare C atoms and chains become graphite, so any other fragments can jam the face, and delay that by over 100 K. RhO2 leaves as fast as its vapour pressure in the model allows at 375 to 650 °C in RPBE. That rate is an upper bound, and the pressure can be several powers of ten off, so any etching, onset or end of growth there is unsure. At 200 °C in r²SCAN+rVV10 the cycles don't settle, but swing, and their mean is given. Such swings need the model's uniform layer, and may not be real. Up to 400 °C the film is etched as RhO2 in only some functionals (375 to 400 °C in RPBE), so that may be their error. At 375 °C that gas's vapour pressure is about 1e-17 Pa in rev-vdW-DF2, 1e-23 Pa in r²SCAN+rVV10, 1e-18 Pa in optB88-vdW and 1e-5 Pa in RPBE. In rev-vdW-DF2 at 50 to 125, 200 to 250 and 325 to 650 °C the cycles leave over 1.5 units of adsorbed oxide on each nm². It's crowded by its footprint, a rough rule on which the growth can depend strongly. Near or below the simulated amounts of O*, DFT's layers rebuild the face or react, so their saturation is unsure, and a real face may go on reacting.", "rev-vdW-DF2": 473.0, "r²SCAN+rVV10": 473.0, "optB88-vdW": 473.0}, {"member": "O3 and then H2", "note": "None up to 923 K in RPBE. With shared crowding, 473 K. At 300 °C rev-vdW-DF2 favours solid C after Rh(cod)Cp, by 0.91 eV an atom; and RhO2 after O3, by 0.99 eV an atom. The model keeps such atoms on top, for another dose to remove, so a real film may be less pure, or that solid. In the model all sites are alike, and each fragment and top has the best place that was found, so on this face every site can act as the step's edge, and the terraces have no paths of their own. As the precursor lands, a ligand already lets go of much of its hold on the metal, so its binding includes that, and its first barriers aren't those of the whole molecule. Whether a search finds such a form is partly chance, and can make similar precursors' binding differ by over 2 eV. The precursor's carbon has no sink in the model's main runs, so any that stays shuts the face, and limits the growth by assumption. A lack of deposition by the precursor alone, or a window's upper end, is therefore no sign that it's stable. In the other limit, if its carbon can also become graphite with no barrier, which may be too easy, the precursor alone first goes on depositing at 300 °C in rev-vdW-DF2. Only bare C atoms and chains become graphite, so any other fragments can jam the face, and delay that by over 100 K. RhO2 leaves as fast as its vapour pressure in the model allows at 375 to 650 °C in RPBE. That rate is an upper bound, and the pressure can be several powers of ten off, so any etching, onset or end of growth there is unsure. At 175 °C in rev-vdW-DF2; 200 °C in r²SCAN+rVV10; 200 °C in optB88-vdW the cycles don't settle, but swing, and their mean is given. Such swings need the model's uniform layer, and may not be real. Up to 400 °C the film is etched as RhO2 in only some functionals (375 to 400 °C in RPBE), so that may be their error. At 375 °C that gas's vapour pressure is about 1e-17 Pa in rev-vdW-DF2, 1e-23 Pa in r²SCAN+rVV10, 1e-18 Pa in optB88-vdW and 1e-5 Pa in RPBE. Near or below the simulated amounts of O*, DFT's layers rebuild the face or react, so their saturation is unsure, and a real face may go on reacting.", "rev-vdW-DF2": 448.0, "r²SCAN+rVV10": 448.0, "optB88-vdW": 473.0}], "agreement": {"margin": 25.0, "all methods": {"on_each_member's_sign": {"agree": 9, "disagree": 0}, "on_each_pair's_order": {"agree": 21, "disagree": 0, "too_close_to_tell": 15}}, "r²SCAN+rVV10 against rev-vdW-DF2": {"on_each_member's_sign": {"agree": 9, "disagree": 0}, "on_each_pair's_order": {"agree": 23, "disagree": 0, "too_close_to_tell": 13}, "mean_difference": 2.78, "mean_absolute_difference_as_percent_of_the_mean_size": 2.5, "mean_absolute_difference_in_changes_between_members_as_percent_of_their_mean_size": 20.8}, "optB88-vdW against rev-vdW-DF2": {"on_each_member's_sign": {"agree": 9, "disagree": 0}, "on_each_pair's_order": {"agree": 22, "disagree": 0, "too_close_to_tell": 14}, "mean_difference": -2.78, "mean_absolute_difference_as_percent_of_the_mean_size": 2.5, "mean_absolute_difference_in_changes_between_members_as_percent_of_their_mean_size": 23.4}}}, {"quantity": "the width of the film's window of self-limited growth up to 400 °C, in K (25 for each temperature in it)", "methods_and_checks": ["Our own mean-field simulations of thermal ALD on one face of the film, every 25 °C from 50 to 650 °C, with rate constants from plane-wave DFT: rev-vdW-DF2's structures and vibrations, and each functional's single points. Doses are 10 Pa of the precursor for 2 s and 100 Pa of each co-reactant for 10 s. optB88-vdW is close kin to rev-vdW-DF2, and RPBE has no dispersion, which can give a molecule a false barrier to landing. The model has only the film's own surface and buries free carbon only where a quantity says so, so it can miss the decomposition that ends a real window. It assumes that by-products never return, so that an uphill cycle can run, that a dose of Si or B limits itself, and that just one layer of a compound film can react in a cycle, and mixes freely. It also assumes that H and a co-reactant's own species don't crowd the precursor's, though in DFT's layers they do. Many windows rest on that, so a note gives rev-vdW-DF2's value with shared crowding where it differs. Each cycle has its own list of steps, whose choice can change a carbon-bearing precursor's growth hundreds of times, and decide whether there is any. A full layer can jam, since a step's products need their whole size in it, which can give a false lack of growth. Growth can be very sensitive to those sizes: making one residue 7% smaller cut one cycle's a hundredfold, and giving fragments that differ only in H their own sizes, in place of one, moved some onsets by over 200 K, in several functionals alike. Growth counts as the film's where it's near its composition, the precursor doesn't go on depositing with its residues, and no one foreign solid stays favoured, with over one atom a nm² of its foreign elements on the face, through all the doses (in unlimited growth, the precursor's) of the last cycle, or of most of the last ones where they swing. One usually is after some dose, so a real film may be impure. Growth doesn't count as self-limited where a longer dose of the precursor, or of a co-reactant with Al or Zn, was found to raise the deposit steeply, to several layers. All four functionals put every checked deposition from a halide, a carbonyl or RuO4 too far uphill, by about half of its enthalpy's mean size, so a lack of growth, or etching, may be false even where they agree. This model missed our pass mark against published processes (70% of each outcome right, and temperatures within 50 K, better than guessing their median and 75% in order). So did an earlier version, whose cases guided its changes. It ran at its own doses, on flat faces, and is fitted to no case, but wasn't built blind to any. Growth counted, self-limited or not, at any temperature that the paper tried, unless one foreign solid stayed favoured. The figures are rev-vdW-DF2's. Its new cases are too few for a pass. Of 6 processes that grew the metal, it grew it in 3, but all of those are just old cases with one more dose. In 6 that grew an oxide or a nitride, it grew no metal, but nothing else either. For 7 precursors, its temperatures of decomposition were a mean 219 K from the published ones (42% of the absolute temperature; +162 K with its sign), or 120 K (23%; +40 K) if their carbon can become graphite, against 85 K for guessing their median. Many of the published ones are only upper bounds, and one is disputed. On the old cases, which are no test of the changes, it grew the metal in 19 of the 24 that did (RPBE in 4, and rev-vdW-DF2 in 2 if every adsorbate crowds every other), and wrongly in 3 of the 11 that didn't. It was off by 78 K (16%; +58 K) in 18 lowest reported temperatures of growth, against 47 K for guessing, and by 267 K (50%; +255 K) in 8 of decomposition, or 126 K (24%; +37 K) with graphite, against 86 K. Temperatures outside 50 to 650 °C count as those ends, and without graphite 9 of the 15 precursors didn't decompose below 650 °C. Most of the processes that grew the metal burn the ligands of Ru, Rh or Ir, and none confirms the model's growth from a chloride, or of a silicide or an aluminide. The model also missed our pass mark on published processes for Co, Cu, Ni, Pt, W and four nitrides, with no silicide or aluminide among them. They were listed beforehand, but the model was then changed after runs on closely related cycles, and a few weren't calculated. In rev-vdW-DF2 it grew the metal in 13 of 15 that did (7 if every adsorbate crowds every other, and 4 in RPBE), though two of those were only a Cu precursor's own decomposition. The count stayed at 13 until more of nitrogen's steps were added, which made it 14, but that came after these results had been seen, so the gain is no test. It grew the metal in just 2 of 12 more that had been set aside as poorer tests. It grew a conducting nitride in 2 of 10 that did, and only from 450 °C. Of 28 that gave an oxide, another nitride or nothing, it wrongly grew the conductor in 11 (4 with that crowding), and nothing in 14. With O₂ or O₃ as the only co-reactant, all 12 processes of Co, Cu, Ni and W really gave oxides, but it gave the metal in 7. It was off by a mean 122 K (23% of the absolute temperature; +89 K with its sign) in 11 lowest reported temperatures of growth, most of all on the nitrides, against 79 K for guessing their median. In 11 temperatures of decomposition, many only bounds and none on Cu or Ni, it was off by 264 K (51%; +264 K), or 135 K (26%; +84 K) with graphite, against 66 K. Those figures count as 650 °C the 2 that didn't grow below that, and the 7 that didn't decompose (1 with graphite)."], "members": [{"member": "CH3OH", "note": "In the model all sites are alike, and each fragment and top has the best place that was found, so on this face every site can act as the step's edge, and the terraces have no paths of their own. As the precursor lands, a ligand already lets go of much of its hold on the metal, so its binding includes that, and its first barriers aren't those of the whole molecule. Whether a search finds such a form is partly chance, and can make similar precursors' binding differ by over 2 eV. The precursor's carbon has no sink in the model's main runs, so any that stays shuts the face, and limits the growth by assumption. A lack of deposition by the precursor alone, or a window's upper end, is therefore no sign that it's stable. In the other limit, if its carbon can also become graphite with no barrier, which may be too easy, the precursor alone first goes on depositing at 300 °C in rev-vdW-DF2. Only bare C atoms and chains become graphite, so any other fragments can jam the face, and delay that by over 100 K.", "rev-vdW-DF2": 0.0, "r²SCAN+rVV10": 0.0, "optB88-vdW": 0.0, "RPBE": 0.0}, {"member": "H2", "note": "With shared crowding, 0 K. The precursor's own deposition leaves 0 K of rev-vdW-DF2's window if its carbon can also become graphite with no barrier. At 375 °C rev-vdW-DF2 favours solid C after Rh(cod)Cp, by 1.00 eV an atom. The model keeps such atoms on top, for another dose to remove, so a real film may be less pure, or that solid. In the model all sites are alike, and each fragment and top has the best place that was found, so on this face every site can act as the step's edge, and the terraces have no paths of their own. As the precursor lands, a ligand already lets go of much of its hold on the metal, so its binding includes that, and its first barriers aren't those of the whole molecule. Whether a search finds such a form is partly chance, and can make similar precursors' binding differ by over 2 eV. The precursor's carbon has no sink in the model's main runs, so any that stays shuts the face, and limits the growth by assumption. A lack of deposition by the precursor alone, or a window's upper end, is therefore no sign that it's stable. In the other limit, if its carbon can also become graphite with no barrier, which may be too easy, the precursor alone first goes on depositing at 300 °C in rev-vdW-DF2. Only bare C atoms and chains become graphite, so any other fragments can jam the face, and delay that by over 100 K. At 325 °C in rev-vdW-DF2; 300 °C in optB88-vdW the cycles don't settle, but swing, and their mean is given. Such swings need the model's uniform layer, and may not be real.", "rev-vdW-DF2": 75.0, "r²SCAN+rVV10": 100.0, "optB88-vdW": 125.0, "RPBE": 0.0}, {"member": "H2O", "note": "With shared crowding, 0 K. The precursor's own deposition leaves 75 K of rev-vdW-DF2's window if its carbon can also become graphite with no barrier. At 325 °C rev-vdW-DF2 favours solid C after Rh(cod)Cp, by 0.77 eV an atom. The model keeps such atoms on top, for another dose to remove, so a real film may be less pure, or that solid. In the model all sites are alike, and each fragment and top has the best place that was found, so on this face every site can act as the step's edge, and the terraces have no paths of their own. As the precursor lands, a ligand already lets go of much of its hold on the metal, so its binding includes that, and its first barriers aren't those of the whole molecule. Whether a search finds such a form is partly chance, and can make similar precursors' binding differ by over 2 eV. The precursor's carbon has no sink in the model's main runs, so any that stays shuts the face, and limits the growth by assumption. A lack of deposition by the precursor alone, or a window's upper end, is therefore no sign that it's stable. In the other limit, if its carbon can also become graphite with no barrier, which may be too easy, the precursor alone first goes on depositing at 300 °C in rev-vdW-DF2. Only bare C atoms and chains become graphite, so any other fragments can jam the face, and delay that by over 100 K.", "rev-vdW-DF2": 200.0, "r²SCAN+rVV10": 175.0, "optB88-vdW": 200.0, "RPBE": 0.0}, {"member": "HCOOH", "note": "With shared crowding, 0 K. The precursor's own deposition leaves 0 K of rev-vdW-DF2's window if its carbon can also become graphite with no barrier. At 400 °C rev-vdW-DF2 favours solid C after Rh(cod)Cp, by 1.00 eV an atom. The model keeps such atoms on top, for another dose to remove, so a real film may be less pure, or that solid. In the model all sites are alike, and each fragment and top has the best place that was found, so on this face every site can act as the step's edge, and the terraces have no paths of their own. As the precursor lands, a ligand already lets go of much of its hold on the metal, so its binding includes that, and its first barriers aren't those of the whole molecule. Whether a search finds such a form is partly chance, and can make similar precursors' binding differ by over 2 eV. The precursor's carbon has no sink in the model's main runs, so any that stays shuts the face, and limits the growth by assumption. A lack of deposition by the precursor alone, or a window's upper end, is therefore no sign that it's stable. In the other limit, if its carbon can also become graphite with no barrier, which may be too easy, the precursor alone first goes on depositing at 300 °C in rev-vdW-DF2. Only bare C atoms and chains become graphite, so any other fragments can jam the face, and delay that by over 100 K. At 350 to 375 °C in rev-vdW-DF2; 350 to 375 °C in optB88-vdW the cycles don't settle, but swing, and their mean is given. Such swings need the model's uniform layer, and may not be real.", "rev-vdW-DF2": 25.0, "r²SCAN+rVV10": 25.0, "optB88-vdW": 25.0, "RPBE": 0.0}, {"member": "N2H4", "note": "With shared crowding, 0 K. The precursor's own deposition leaves 0 K of rev-vdW-DF2's window if its carbon can also become graphite with no barrier. At 375 °C rev-vdW-DF2 favours solid C after Rh(cod)Cp, by 1.07 eV an atom. The model keeps such atoms on top, for another dose to remove, so a real film may be less pure, or that solid. In the model all sites are alike, and each fragment and top has the best place that was found, so on this face every site can act as the step's edge, and the terraces have no paths of their own. As the precursor lands, a ligand already lets go of much of its hold on the metal, so its binding includes that, and its first barriers aren't those of the whole molecule. Whether a search finds such a form is partly chance, and can make similar precursors' binding differ by over 2 eV. The precursor's carbon has no sink in the model's main runs, so any that stays shuts the face, and limits the growth by assumption. A lack of deposition by the precursor alone, or a window's upper end, is therefore no sign that it's stable. In the other limit, if its carbon can also become graphite with no barrier, which may be too easy, the precursor alone first goes on depositing at 300 °C in rev-vdW-DF2. Only bare C atoms and chains become graphite, so any other fragments can jam the face, and delay that by over 100 K. At 275 °C in rev-vdW-DF2; 275 to 300 °C in optB88-vdW the cycles don't settle, but swing, and their mean is given. Such swings need the model's uniform layer, and may not be real.", "rev-vdW-DF2": 75.0, "r²SCAN+rVV10": 50.0, "optB88-vdW": 75.0, "RPBE": 0.0}, {"member": "NH3", "note": "With shared crowding, 0 K. The precursor's own deposition leaves 0 K of rev-vdW-DF2's window if its carbon can also become graphite with no barrier. At 400 °C rev-vdW-DF2 favours solid C after Rh(cod)Cp, by 1.06 eV an atom. The model keeps such atoms on top, for another dose to remove, so a real film may be less pure, or that solid. In the model all sites are alike, and each fragment and top has the best place that was found, so on this face every site can act as the step's edge, and the terraces have no paths of their own. As the precursor lands, a ligand already lets go of much of its hold on the metal, so its binding includes that, and its first barriers aren't those of the whole molecule. Whether a search finds such a form is partly chance, and can make similar precursors' binding differ by over 2 eV. The precursor's carbon has no sink in the model's main runs, so any that stays shuts the face, and limits the growth by assumption. A lack of deposition by the precursor alone, or a window's upper end, is therefore no sign that it's stable. In the other limit, if its carbon can also become graphite with no barrier, which may be too easy, the precursor alone first goes on depositing at 300 °C in rev-vdW-DF2. Only bare C atoms and chains become graphite, so any other fragments can jam the face, and delay that by over 100 K. At 325 to 350 °C in rev-vdW-DF2; 350 to 400 °C in r²SCAN+rVV10; 325 to 375 °C in optB88-vdW the cycles don't settle, but swing, and their mean is given. Such swings need the model's uniform layer, and may not be real.", "rev-vdW-DF2": 50.0, "r²SCAN+rVV10": 25.0, "optB88-vdW": 50.0, "RPBE": 0.0}, {"member": "O2", "note": "With shared crowding, 25 K. The precursor's own deposition leaves 75 K of rev-vdW-DF2's window if its carbon can also become graphite with no barrier. At 325 °C rev-vdW-DF2 favours solid C after Rh(cod)Cp, by 0.89 eV an atom; and RhO2 after O2, by 0.41 eV an atom. The model keeps such atoms on top, for another dose to remove, so a real film may be less pure, or that solid. Its outcome depends on steps whose tops weren't found. In the model all sites are alike, and each fragment and top has the best place that was found, so on this face every site can act as the step's edge, and the terraces have no paths of their own. As the precursor lands, a ligand already lets go of much of its hold on the metal, so its binding includes that, and its first barriers aren't those of the whole molecule. Whether a search finds such a form is partly chance, and can make similar precursors' binding differ by over 2 eV. The precursor's carbon has no sink in the model's main runs, so any that stays shuts the face, and limits the growth by assumption. A lack of deposition by the precursor alone, or a window's upper end, is therefore no sign that it's stable. In the other limit, if its carbon can also become graphite with no barrier, which may be too easy, the precursor alone first goes on depositing at 300 °C in rev-vdW-DF2. Only bare C atoms and chains become graphite, so any other fragments can jam the face, and delay that by over 100 K. RhO2 leaves as fast as its vapour pressure in the model allows at 350 to 425 °C in RPBE. That rate is an upper bound, and the pressure can be several powers of ten off, so any etching, onset or end of growth there is unsure. At 200 °C in optB88-vdW; 200 °C in RPBE the cycles don't settle, but swing, and their mean is given. Such swings need the model's uniform layer, and may not be real. Up to 400 °C the film is etched as RhO2 in only some functionals (375 to 400 °C in RPBE), so that may be their error. At 375 °C that gas's vapour pressure is about 1e-17 Pa in rev-vdW-DF2, 1e-23 Pa in r²SCAN+rVV10, 1e-18 Pa in optB88-vdW and 1e-5 Pa in RPBE. In rev-vdW-DF2 at 50 to 75 and 325 to 650 °C the cycles leave over 1.5 units of adsorbed oxide on each nm². It's crowded by its footprint, a rough rule on which the growth can depend strongly. Near or below the simulated amounts of O*, DFT's layers rebuild the face or react, so their saturation is unsure, and a real face may go on reacting.", "rev-vdW-DF2": 200.0, "r²SCAN+rVV10": 225.0, "optB88-vdW": 225.0, "RPBE": 0.0}, {"member": "O2 and then H2", "note": "With shared crowding, 200 K. The precursor's own deposition leaves 125 K of rev-vdW-DF2's window if its carbon can also become graphite with no barrier. At 300 °C rev-vdW-DF2 favours solid C after Rh(cod)Cp, by 0.91 eV an atom; and RhO2 after O2, by 0.44 eV an atom. The model keeps such atoms on top, for another dose to remove, so a real film may be less pure, or that solid. In the model all sites are alike, and each fragment and top has the best place that was found, so on this face every site can act as the step's edge, and the terraces have no paths of their own. As the precursor lands, a ligand already lets go of much of its hold on the metal, so its binding includes that, and its first barriers aren't those of the whole molecule. Whether a search finds such a form is partly chance, and can make similar precursors' binding differ by over 2 eV. The precursor's carbon has no sink in the model's main runs, so any that stays shuts the face, and limits the growth by assumption. A lack of deposition by the precursor alone, or a window's upper end, is therefore no sign that it's stable. In the other limit, if its carbon can also become graphite with no barrier, which may be too easy, the precursor alone first goes on depositing at 300 °C in rev-vdW-DF2. Only bare C atoms and chains become graphite, so any other fragments can jam the face, and delay that by over 100 K. RhO2 leaves as fast as its vapour pressure in the model allows at 350 to 425 °C in RPBE. That rate is an upper bound, and the pressure can be several powers of ten off, so any etching, onset or end of growth there is unsure. At 200 °C in r²SCAN+rVV10; 50 °C in RPBE the cycles don't settle, but swing, and their mean is given. Such swings need the model's uniform layer, and may not be real. Up to 400 °C the film is etched as RhO2 in only some functionals (375 to 400 °C in RPBE), so that may be their error. At 375 °C that gas's vapour pressure is about 1e-17 Pa in rev-vdW-DF2, 1e-23 Pa in r²SCAN+rVV10, 1e-18 Pa in optB88-vdW and 1e-5 Pa in RPBE. Near or below the simulated amounts of O*, DFT's layers rebuild the face or react, so their saturation is unsure, and a real face may go on reacting.", "rev-vdW-DF2": 250.0, "r²SCAN+rVV10": 250.0, "optB88-vdW": 225.0, "RPBE": 0.0}, {"member": "O3", "note": "With shared crowding, 25 K. The precursor's own deposition leaves 100 K of rev-vdW-DF2's window if its carbon can also become graphite with no barrier. At 300 °C rev-vdW-DF2 favours solid C after Rh(cod)Cp, by 0.77 eV an atom; and RhO2 after O3, by 0.99 eV an atom. The model keeps such atoms on top, for another dose to remove, so a real film may be less pure, or that solid. In the model all sites are alike, and each fragment and top has the best place that was found, so on this face every site can act as the step's edge, and the terraces have no paths of their own. As the precursor lands, a ligand already lets go of much of its hold on the metal, so its binding includes that, and its first barriers aren't those of the whole molecule. Whether a search finds such a form is partly chance, and can make similar precursors' binding differ by over 2 eV. The precursor's carbon has no sink in the model's main runs, so any that stays shuts the face, and limits the growth by assumption. A lack of deposition by the precursor alone, or a window's upper end, is therefore no sign that it's stable. In the other limit, if its carbon can also become graphite with no barrier, which may be too easy, the precursor alone first goes on depositing at 300 °C in rev-vdW-DF2. Only bare C atoms and chains become graphite, so any other fragments can jam the face, and delay that by over 100 K. RhO2 leaves as fast as its vapour pressure in the model allows at 375 to 650 °C in RPBE. That rate is an upper bound, and the pressure can be several powers of ten off, so any etching, onset or end of growth there is unsure. At 200 °C in r²SCAN+rVV10 the cycles don't settle, but swing, and their mean is given. Such swings need the model's uniform layer, and may not be real. Up to 400 °C the film is etched as RhO2 in only some functionals (375 to 400 °C in RPBE), so that may be their error. At 375 °C that gas's vapour pressure is about 1e-17 Pa in rev-vdW-DF2, 1e-23 Pa in r²SCAN+rVV10, 1e-18 Pa in optB88-vdW and 1e-5 Pa in RPBE. In rev-vdW-DF2 at 50 to 125, 200 to 250 and 325 to 650 °C the cycles leave over 1.5 units of adsorbed oxide on each nm². It's crowded by its footprint, a rough rule on which the growth can depend strongly. Near or below the simulated amounts of O*, DFT's layers rebuild the face or react, so their saturation is unsure, and a real face may go on reacting.", "rev-vdW-DF2": 225.0, "r²SCAN+rVV10": 225.0, "optB88-vdW": 225.0, "RPBE": 0.0}, {"member": "O3 and then H2", "note": "With shared crowding, 175 K. The precursor's own deposition leaves 125 K of rev-vdW-DF2's window if its carbon can also become graphite with no barrier. At 300 °C rev-vdW-DF2 favours solid C after Rh(cod)Cp, by 0.91 eV an atom; and RhO2 after O3, by 0.99 eV an atom. The model keeps such atoms on top, for another dose to remove, so a real film may be less pure, or that solid. In the model all sites are alike, and each fragment and top has the best place that was found, so on this face every site can act as the step's edge, and the terraces have no paths of their own. As the precursor lands, a ligand already lets go of much of its hold on the metal, so its binding includes that, and its first barriers aren't those of the whole molecule. Whether a search finds such a form is partly chance, and can make similar precursors' binding differ by over 2 eV. The precursor's carbon has no sink in the model's main runs, so any that stays shuts the face, and limits the growth by assumption. A lack of deposition by the precursor alone, or a window's upper end, is therefore no sign that it's stable. In the other limit, if its carbon can also become graphite with no barrier, which may be too easy, the precursor alone first goes on depositing at 300 °C in rev-vdW-DF2. Only bare C atoms and chains become graphite, so any other fragments can jam the face, and delay that by over 100 K. RhO2 leaves as fast as its vapour pressure in the model allows at 375 to 650 °C in RPBE. That rate is an upper bound, and the pressure can be several powers of ten off, so any etching, onset or end of growth there is unsure. At 175 °C in rev-vdW-DF2; 200 °C in r²SCAN+rVV10; 200 °C in optB88-vdW the cycles don't settle, but swing, and their mean is given. Such swings need the model's uniform layer, and may not be real. Up to 400 °C the film is etched as RhO2 in only some functionals (375 to 400 °C in RPBE), so that may be their error. At 375 °C that gas's vapour pressure is about 1e-17 Pa in rev-vdW-DF2, 1e-23 Pa in r²SCAN+rVV10, 1e-18 Pa in optB88-vdW and 1e-5 Pa in RPBE. Near or below the simulated amounts of O*, DFT's layers rebuild the face or react, so their saturation is unsure, and a real face may go on reacting.", "rev-vdW-DF2": 250.0, "r²SCAN+rVV10": 250.0, "optB88-vdW": 225.0, "RPBE": 0.0}], "agreement": {"margin": 25.0, "all methods but RPBE": {"on_each_member's_sign": {"agree": 7, "disagree": 0, "too_close_to_tell": 3}, "on_each_pair's_order": {"agree": 28, "disagree": 0, "too_close_to_tell": 17}}, "all methods": {"on_each_member's_sign": {"agree": 0, "disagree": 0, "too_close_to_tell": 10}, "on_each_pair's_order": {"agree": 0, "disagree": 0, "too_close_to_tell": 45}}, "r²SCAN+rVV10 against rev-vdW-DF2": {"on_each_member's_sign": {"agree": 7, "disagree": 0, "too_close_to_tell": 3}, "on_each_pair's_order": {"agree": 30, "disagree": 0, "too_close_to_tell": 15}, "mean_difference": -2.5, "mean_absolute_difference_as_percent_of_the_mean_size": 9.3, "mean_absolute_difference_in_changes_between_members_as_percent_of_their_mean_size": 17.8}, "optB88-vdW against rev-vdW-DF2": {"on_each_member's_sign": {"agree": 8, "disagree": 0, "too_close_to_tell": 2}, "on_each_pair's_order": {"agree": 30, "disagree": 0, "too_close_to_tell": 15}, "mean_difference": 2.5, "mean_absolute_difference_as_percent_of_the_mean_size": 9.3, "mean_absolute_difference_in_changes_between_members_as_percent_of_their_mean_size": 19.7}, "RPBE against rev-vdW-DF2": {"on_each_member's_sign": {"agree": 0, "disagree": 0, "too_close_to_tell": 10}, "on_each_pair's_order": {"agree": 0, "disagree": 0, "too_close_to_tell": 45}, "mean_difference": -135.0, "mean_absolute_difference_as_percent_of_the_mean_size": 100.0, "mean_absolute_difference_in_changes_between_members_as_percent_of_their_mean_size": 100.0}}}]}